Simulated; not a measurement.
{"material": "I4₁/amd Sn(110) on Pnma SrCaGe(001)", "family": "metals on semiconductors and insulators", "design": {"substrate": "SrCaGe", "film": "Sn", "fit": 1}, "method": "One abrupt interface between two stoichiometric slabs in vacuum, at 0 K, with the film strained to the substrate. Indices are on the axes of each space group's standard setting. Each crystal was relaxed beforehand in r²SCAN+rVV10 in VASP. The learned potential PET-MAD ranked its faces and endings, and with D3 chose the arrangement, and but for magnetic metals and some other magnets set the film's thinning and inner displacements and each slab's far face, which DFT holds as they are. r²SCAN+rVV10 in our DFT code (PAW, 480 eV, dipole correction) relaxed up to 6 Å on each side of the interface, and the same atoms of each slab alone, for up to three pairs of endings. The values are those of the pair with the highest work of separation less the cost of its two cuts, which is the potential's less what the bare slabs gain in DFT. Band edges are those of the unstrained bulk crystals in HSE06, plus any spin–orbit shift from r²SCAN in VASP, lined up by the atoms' potentials in each slab's middle, and followed to the interface along any field there.", "check_against_measurements": {"summary": "The barriers were compared with published measurements on 249 pairs, whatever face was measured and with a pair's two barriers related by its measured gap, and were 0.45 eV off for electrons and 0.53 for holes (root mean square), with the largest misses on wide gaps. Their differences between two substrates under one metal beat predicting none, though for electrons only narrowly without the gaps of over 5 eV, but those between two metals on one substrate didn't: they were 0.44 eV off against 0.38, though 70% of those measured at 0.2 eV or more had the right sign. The works were compared with those of 62 pairs, mostly from liquid drops on ceramics or glass and then raised by 28% (the median by which the solid metals' calculated surface energies exceed their liquids' measured surface tensions), and were 0.76 J/m² too high on average, most of all on nitrides, SiC and diamond, and their differences were worse than predicting none (1.04 against 0.54 J/m²). The dipole is unchecked. Where two metals' barriers were calculated to differ by 0.65 eV or more, the measured difference was typically a third of that, so a ranking of metals is the calculation's, and may not hold in real contacts. The 25 electron barriers that were calculated at 0.6 eV or less, with 1.5 eV or more for holes, were 0.5 eV too low on average. About a fifth of the library was added after this comparison: most of its magnets, ordered alloys and semimetals, every crystal of over 24 atoms, and those with Pr, Nd or a noble gas. Eleven electron barriers with those metals, seven of them Cr's, were then 0.77 eV off, or 0.43 without Cr on BN, which was 2.2 eV too low. Three more were stopped unfinished.", "properties": {"electron barrier": {"bar": "missed, with an error in a change of substrate of 0.63 eV, against a bar of 0.40 and 1.31 for predicting no change", "least_change_taken_as_resolved": "0.65 eV"}, "hole barrier": {"bar": "missed, with an error in a change of substrate of 0.80 eV, against a bar of 0.40 and 1.71 for predicting no change", "least_change_taken_as_resolved": "0.8 eV"}}, "failed": {"a barrier's change between two metals on one substrate": "an error of 0.44 eV, against a bar of 0.40 and 0.38 for predicting no change", "work of separation": "an error in a change of 1.04 J/m², against a bar of 0.45 and 0.54 for predicting no change"}}, "known_limit": "Against measurements of liquid metals on crystals with a gap, this method's works of separation did worse than predicting no change. They are those of ideal, clean faces, and can be many times the measured ones, above all on diamond, SiC and nitrides.", "warnings": ["Nothing tests how far the two crystals would react in time, or whether this interface could be grown. Other faces, endings or oxygen contents can give very different values."], "caution": "Some of these results are doubtful; see the notes after them.", "substrate": {"formula": "SrCaGe", "space_group": "Pnma", "lattice_lengths_A": [8.089, 4.923, 9.116], "face": "(001)", "cells_in_the_ending": 1, "outer_planes_before_relaxing": "Sr, CaGe at 0.8 Å, CaGe at 2.5 Å", "on_the_relaxed_bare_face": "each element's outermost atom lies at a depth of 0.0 Å for Sr, 0.8 Å for Ca and 0.8 Å for Ge", "hse06_gap_eV": 0.86, "r2scan_rvv10_gap_without_spin_orbit_coupling_eV": 0.73, "spin_orbit_coupling_included": true, "bare_ionisation_energy_eV": 2.68, "bare_electron_affinity_eV": 1.83}, "film": {"formula": "Sn", "space_group": "I4_1/amd", "lattice_lengths_A": [5.836, 5.836, 3.185], "face": "(110)", "cells_in_the_ending": 1, "outer_planes_before_relaxing": "Sn, Sn at 2.1 Å", "note": "The lattice lengths are the unstrained crystal's, and the bare levels the strained film's.", "bare_work_function_eV": 4.54}, "fit": "6 cells of Sn(110) on 2 of SrCaGe(001), with [1-10] along [100], in 79.6 Å² and 96 atoms; the film is strained by +3.0% and −2.0% in the plane and +0.0% along its normal", "values": {"electron_barrier_eV": 0.57, "hole_barrier_eV": 0.28, "work_of_separation_J_per_m2": 1.51, "shortest_distance_across_A": 2.71, "interface_dipole_eV": 2.14}, "standard_errors": {}, "definitions": {"electron_barrier_eV": "The substrate's conduction edge less the Fermi level.", "hole_barrier_eV": "The Fermi level less the substrate's valence edge.", "work_of_separation_J_per_m2": "The energy to part the interface into two relaxed slabs, with the film still strained.", "shortest_distance_across_A": "The shortest distance between an atom of the substrate and one of the film.", "interface_dipole_eV": "How far joining raises the film's levels against the substrate's, from where a common vacuum level puts them."}, "search": ["the learned potential PET-MAD, with D3's dispersion, relaxed 32 placings, and has a work of separation of 1.50 J/m² for this one", "SrCaGe ends, before relaxing and in one cell of its face, in Sr, CaGe at 0.8 Å, CaGe at 2.5 Å", "Sn ends, before relaxing and in one cell of its face, in Sn, Sn at 2.1 Å"], "other_endings": [], "bonding": "shortest distance across 2.71 Å (Sn–Ge, the film's atom first); contacts within 1.17 times their covalent radii and 0.7 Å of both atoms' shortest: Sn–Ge 2.5 per nm² at 2.71–2.73 Å, Sn–Ca 7.5 per nm² at 3.18–3.66 Å, Sn–Sr 10.0 per nm² at 3.25–3.83 Å", "structure": {"cell_A": [[0.0, 8.089, 0.0], [-9.845, 0.0, 0.0], [0.0, 0.0, 48.0]], "symbols": "Sr Ge Ca Ca Ge Sr Sr Ge Ca Ca Ge Sr Sr Ge Ca Ca Ge Sr Sr Ge Ca Ca Ge Sr Sr Ge Ca Ca Ge Sr Sr Ge Ca Ca Ge Sr Sr Ge Ca Ca Ge Sr Sr Ge Ca Ca Ge Sr Sr Ge Ca Ca Ge Sr Sr Ge Ca Ca Ge Sr Sn Sn Sn Sn Sn Sn Sn Sn Sn Sn Sn Sn Sn Sn Sn Sn Sn Sn Sn Sn Sn Sn Sn Sn Sn Sn Sn Sn Sn Sn Sn Sn Sn Sn Sn Sn", "substrate_atoms": 60, "positions_from_the_learned_potential_A": [[-1.23, 3.72, 7.28], [-3.69, 1.97, 8.11], [-3.7, 7.1, 8.09], [-1.23, 1.13, 9.58], [-1.24, 6.14, 9.71], [-3.69, 3.94, 10.51], [-3.69, 7.97, 11.78], [-1.23, 2.16, 12.47], [-1.23, 5.24, 12.76], [-3.69, 2.85, 14.11], [-3.69, 5.93, 14.4], [-1.23, 0.17, 15.07], [-1.23, 4.22, 16.36], [-3.69, 1.89, 17.02], [-3.69, 6.89, 17.32], [-1.23, 1.19, 18.67], [-1.23, 6.2, 18.96], [-3.69, 3.87, 19.62], [-3.69, 7.91, 20.92], [-1.23, 2.16, 21.58], [-1.23, 5.24, 21.87], [-3.69, 2.85, 23.23], [-3.69, 5.93, 23.52], [-1.21, 0.15, 24.22], [-1.18, 4.07, 25.44], [-3.7, 1.86, 26.1], [-3.69, 6.95, 26.42], [-1.32, 1.05, 27.95], [-1.25, 6.01, 27.8], [-3.69, 4.05, 28.57], [-6.15, 3.72, 7.28], [-8.62, 1.97, 8.11], [-8.62, 7.1, 8.09], [-6.15, 1.13, 9.58], [-6.16, 6.14, 9.71], [-8.62, 3.94, 10.51], [-8.61, 7.97, 11.78], [-6.15, 2.16, 12.47], [-6.15, 5.24, 12.76], [-8.61, 2.85, 14.11], [-8.61, 5.93, 14.4], [-6.15, 0.17, 15.07], [-6.15, 4.22, 16.36], [-8.61, 1.89, 17.02], [-8.61, 6.89, 17.32], [-6.15, 1.19, 18.67], [-6.15, 6.2, 18.96], [-8.61, 3.87, 19.62], [-8.61, 7.91, 20.92], [-6.15, 2.16, 21.58], [-6.15, 5.24, 21.87], [-8.61, 2.85, 23.23], [-8.61, 5.93, 23.52], [-6.17, 0.15, 24.23], [-6.21, 4.08, 25.44], [-8.62, 1.89, 26.14], [-8.62, 6.98, 26.51], [-6.06, 1.04, 27.98], [-6.16, 6.01, 27.8], [-8.6, 4.03, 28.85], [-2.2, 0.26, 40.72], [-1.39, 2.29, 38.72], [-0.57, 0.27, 36.6], [-3.52, 2.43, 34.47], [-2.12, 0.51, 32.42], [-1.53, 2.72, 30.69], [-3.84, 4.31, 40.72], [-3.03, 6.33, 38.72], [-2.21, 4.31, 36.6], [-5.01, 6.32, 34.38], [-3.71, 4.58, 32.05], [-3.58, 7.14, 30.11], [-5.48, 0.26, 40.72], [-4.67, 2.29, 38.72], [-3.85, 0.27, 36.6], [-6.7, 2.43, 34.58], [-5.29, 0.47, 32.39], [-5.8, 2.76, 30.72], [-7.13, 4.31, 40.72], [-6.31, 6.33, 38.72], [-5.49, 4.31, 36.6], [-8.33, 6.49, 34.64], [-7.15, 4.6, 32.49], [-6.85, 6.71, 30.33], [-8.77, 0.26, 40.72], [-7.95, 2.29, 38.72], [-7.13, 0.27, 36.6], [-0.34, 2.52, 34.66], [-8.62, 0.71, 32.97], [-8.62, 1.04, 30.16], [-0.56, 4.31, 40.72], [-9.6, 6.33, 38.72], [-8.77, 4.31, 36.6], [-1.79, 6.44, 34.47], [-0.32, 4.59, 32.47], [-0.45, 6.7, 30.31]], "relaxed_positions_A": [[-1.23, 3.72, 7.28], [-3.69, 1.97, 8.11], [-3.7, 7.1, 8.09], [-1.23, 1.13, 9.58], [-1.24, 6.14, 9.71], [-3.69, 3.94, 10.51], [-3.69, 7.97, 11.78], [-1.23, 2.16, 12.47], [-1.23, 5.24, 12.76], [-3.69, 2.85, 14.11], [-3.69, 5.93, 14.4], [-1.23, 0.17, 15.07], [-1.23, 4.22, 16.36], [-3.69, 1.89, 17.02], [-3.69, 6.89, 17.32], [-1.23, 1.19, 18.67], [-1.23, 6.2, 18.96], [-3.69, 3.87, 19.62], [-3.69, 7.91, 20.92], [-1.23, 2.16, 21.58], [-1.23, 5.24, 21.87], [-3.69, 2.85, 23.23], [-3.69, 5.93, 23.52], [-1.24, 0.17, 24.18], [-1.2, 4.11, 25.45], [-3.7, 1.86, 26.09], [-3.71, 6.96, 26.39], [-1.29, 1.08, 27.9], [-1.31, 6.05, 27.89], [-3.71, 4.0, 28.53], [-6.15, 3.72, 7.28], [-8.62, 1.97, 8.11], [-8.62, 7.1, 8.09], [-6.15, 1.13, 9.58], [-6.16, 6.14, 9.71], [-8.62, 3.94, 10.51], [-8.61, 7.97, 11.78], [-6.15, 2.16, 12.47], [-6.15, 5.24, 12.76], [-8.61, 2.85, 14.11], [-8.61, 5.93, 14.4], [-6.15, 0.17, 15.07], [-6.15, 4.22, 16.36], [-8.61, 1.89, 17.02], [-8.61, 6.89, 17.32], [-6.15, 1.19, 18.67], [-6.15, 6.2, 18.96], [-8.61, 3.87, 19.62], [-8.61, 7.91, 20.92], [-6.15, 2.16, 21.58], [-6.15, 5.24, 21.87], [-8.61, 2.85, 23.23], [-8.61, 5.93, 23.52], [-6.17, 0.16, 24.2], [-6.21, 4.1, 25.43], [-8.63, 1.89, 26.17], [-8.65, 6.97, 26.49], [-6.09, 1.06, 27.95], [-6.17, 6.03, 27.79], [-8.57, 4.04, 28.91], [-2.22, 0.29, 40.71], [-1.4, 2.31, 38.7], [-0.58, 0.29, 36.58], [-3.48, 2.51, 34.49], [-2.16, 0.43, 32.41], [-1.52, 2.62, 30.68], [-3.86, 4.33, 40.71], [-3.04, 6.36, 38.7], [-2.22, 4.33, 36.58], [-4.83, 6.26, 34.4], [-3.71, 4.57, 32.04], [-3.53, 7.12, 29.96], [-5.5, 0.29, 40.71], [-4.69, 2.31, 38.7], [-3.86, 0.29, 36.58], [-6.63, 2.43, 34.56], [-5.3, 0.45, 32.42], [-5.75, 2.73, 30.73], [-7.14, 4.33, 40.71], [-6.33, 6.36, 38.7], [-5.5, 4.33, 36.58], [-8.14, 6.46, 34.61], [-7.18, 4.58, 32.44], [-6.74, 6.74, 30.35], [-8.78, 0.29, 40.71], [-7.97, 2.31, 38.7], [-7.14, 0.29, 36.58], [-0.33, 2.53, 34.66], [-8.63, 0.7, 32.99], [-8.6, 1.0, 30.16], [-0.58, 4.33, 40.71], [-9.61, 6.36, 38.7], [-8.79, 4.33, 36.58], [-1.6, 6.41, 34.51], [-0.34, 4.56, 32.43], [-0.47, 6.74, 30.39]], "largest_force_eV_per_A": 0.025}, "notes_on_the_results": {"warnings": ["The joined cell has rearranged, moving an atom of Sn in Sn by 1.5 Å, and another search could end elsewhere.", "In the joined cell, through much of the slab of Sn, some distances between neighbours have changed by about 0.4 Å beyond any strain, so it may no longer have the structure that is named."]}, "run_times": ["structure search with the learned potential PET-MAD and D3 (96 atoms): 91 s on 16 vCPUs (Intel Xeon).", "r²SCAN+rVV10 potentials and edges of a bulk crystal in our DFT code (12 atoms): 16 s on 16 vCPUs (AMD EPYC).", "HSE06 band edges of a bulk crystal in our DFT code (12 atoms): 9 s on 16 vCPUs (AMD EPYC).", "r²SCAN+rVV10 relaxation of a slab in our DFT code, 3 runs (36 to 96 atoms): 39 to 372 s each on 16 vCPUs (Intel Xeon).", "r²SCAN+rVV10 single point of a slab in our DFT code, 3 runs (36 to 96 atoms): 92 to 815 s each on 16 vCPUs (Intel Xeon)."]}